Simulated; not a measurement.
{"material": "R-3m YOF(0001) on Fm-3m PbS(111)", "family": "junctions of semiconductors and insulators", "design": {"substrate": "PbS", "film": "YOF", "fit": 1}, "method": "One abrupt interface between two stoichiometric slabs in vacuum, at 0 K, with the film strained to the substrate. Indices are on the axes of each space group's standard setting. Each crystal was relaxed beforehand in r²SCAN+rVV10 in VASP. The learned potential PET-MAD ranked its faces and endings, and with D3 chose the arrangement, and but for magnetic metals and some other magnets set the film's thinning and inner displacements and each slab's far face, which DFT holds as they are. r²SCAN+rVV10 in our DFT code (PAW, 480 eV, dipole correction) relaxed up to 6 Å on each side of the interface, and the same atoms of each slab alone, for up to three pairs of endings. The values are those of the pair with the highest work of separation less the cost of its two cuts, which is the potential's less what the bare slabs gain in DFT. Band edges are those of the unstrained bulk crystals in HSE06, plus any spin–orbit shift, lined up by the atoms' potentials in each slab's middle, and followed to the interface along any field there. The spin–orbit shifts of PbS are HSE06's own, on that build. They're how far the whole zone's edges move, against the mean potential, when the coupling is turned on. The spin–orbit shifts of YOF are from r²SCAN in VASP.", "check_against_measurements": {"summary": "The valence offsets were compared with published measurements on 103 pairs, whatever face was measured, and the conduction offsets on 40, many of them derived from measured gaps. They were 0.91 and 0.93 eV off (root mean square). Half of the valence offsets were within 0.38 eV, but 19 missed by over 1 eV, and the worst by 3.9 eV. Sorted afterwards, those with a face that is said to be made neutral by a partly filled plane, or with a warning of a field, did no better than predicting no change, and those with a gap of over 6 eV were about 1.2 eV off. The work and the dipole are unchecked. About a fifth of the library was added after this comparison: most of its magnets, ordered alloys and semimetals, every crystal of over 24 atoms, and those with Pr, Nd or a noble gas.", "properties": {"valence offset": {"bar": "missed, with a mean error in a change of 0.92 eV, against a bar of 0.35 and 1.76 for predicting no change", "least_change_taken_as_resolved": "0.95 eV"}, "conduction offset": {"bar": "missed, with a mean error in a change of 0.70 eV, against a bar of 0.35 and 1.42 for predicting no change", "least_change_taken_as_resolved": "0.95 eV"}}}, "known_limit": "Our DFT code often warns that a k-mesh, which is shifted off Γ, lacks the crystal's symmetry. For 107 bulk crystals with that warning, the HSE06 gaps were within 0.1 eV of VASP's. Its effect on the slabs is untested.", "warnings": ["Nothing tests how far the two crystals would react in time, or whether this interface could be grown. Other faces, endings or oxygen contents can give very different values."], "caution": "Some of these results are doubtful; see the notes after them.", "substrate": {"formula": "PbS", "space_group": "Fm-3m", "lattice_lengths_A": [5.944, 5.944, 5.944], "face": "(111)", "cells_in_the_ending": 2, "outer_planes_before_relaxing": "Pb, S₂ at 1.7 Å", "on_the_relaxed_bare_face": "each element's outermost atom lies at a depth of 0.0 Å for Pb and 1.3 Å for S", "hse06_gap_eV": 0.3, "r2scan_rvv10_gap_without_spin_orbit_coupling_eV": 0.59, "spin_orbit_coupling_included": true, "bare_ionisation_energy_eV": 4.01, "bare_electron_affinity_eV": 3.7}, "film": {"formula": "YOF", "space_group": "R-3m", "lattice_lengths_A": [3.786, 3.786, 18.832], "face": "(0001)", "cells_in_the_ending": 1, "outer_planes_before_relaxing": "F, Y at 1.0 Å, O at 1.6 Å", "on_the_relaxed_bare_face": "each element's outermost atom lies at a depth of 0.0 Å for F, 1.1 Å for Y and 1.8 Å for O", "note": "The lattice lengths are the unstrained crystal's, and the bare levels the strained film's.", "hse06_gap_eV": 6.66, "r2scan_rvv10_gap_without_spin_orbit_coupling_eV": 5.47, "spin_orbit_coupling_included": true, "bare_ionisation_energy_eV": 7.73, "bare_electron_affinity_eV": 1.07}, "fit": "8 cells of YOF(0001) on 6 of PbS(111), with [1-210] along [1-21], in 91.8 Å² and 228 atoms; the film is strained by −3.9% and −3.9% in the plane and +4.1% along its normal", "values": {"valence_offset_eV": -3.82, "conduction_offset_eV": 2.54, "work_of_separation_J_per_m2": 0.17, "shortest_distance_across_A": 2.94, "interface_dipole_eV": -0.1, "alignment": "straddling (type I), with the lower conduction edge in PbS and the higher valence edge in PbS"}, "standard_errors": {}, "definitions": {"valence_offset_eV": "The film's valence edge less the substrate's.", "conduction_offset_eV": "The film's conduction edge less the substrate's.", "work_of_separation_J_per_m2": "The energy to part the interface into two relaxed slabs, with the film still strained.", "shortest_distance_across_A": "The shortest distance between an atom of the substrate and one of the film.", "interface_dipole_eV": "How far joining raises the film's levels against the substrate's, from where a common vacuum level puts them."}, "search": ["the learned potential PET-MAD, with D3's dispersion, relaxed 32 placings, and has a work of separation of 0.30 J/m² for this one", "PbS(111) is made neutral by a partly filled outer plane, and ends, before relaxing and in 2 cells of its face, in Pb, S₂ at 1.7 Å", "YOF ends, before relaxing and in one cell of its face, in F, Y at 1.0 Å, O at 1.6 Å"], "other_endings": [], "bonding": "shortest distance across 2.94 Å (F–Pb, the film's atom first); contacts within 1.17 times their covalent radii and 0.7 Å of both atoms' shortest: none", "structure": {"cell_A": [[0.0, 7.28, 0.0], [-12.61, 0.0, 0.0], [0.0, 0.0, 57.6]], "symbols": "Pb S S Pb Pb S S Pb Pb S S Pb Pb S S Pb Pb S S Pb Pb S S Pb Pb S S Pb Pb S S Pb Pb S S Pb Pb S S Pb Pb S S Pb Pb S S Pb Pb S S Pb Pb S S Pb Pb S S Pb Pb S S Pb Pb S S Pb Pb S S Pb Pb S S Pb Pb S S Pb Pb S S Pb F Y O O Y F F Y O O Y F F Y O O Y F F Y O O Y F F Y O O Y F F Y O O Y F F Y O O Y F F Y O O Y F F Y O O Y F F Y O O Y F F Y O O Y F F Y O O Y F F Y O O Y F F Y O O Y F F Y O O Y F F Y O O Y F F Y O O Y F F Y O O Y F F Y O O Y F F Y O O Y F F Y O O Y F F Y O O Y F F Y O O Y F F Y O O Y F", "substrate_atoms": 84, "positions_from_the_learned_potential_A": [[-6.3, 6.24, 6.62], [-8.41, 5.03, 7.93], [-6.31, 1.09, 8.14], [-8.41, 0.05, 9.77], [-6.3, 3.64, 9.78], [-6.31, 5.99, 11.54], [-8.41, 2.51, 11.44], [-6.3, 1.21, 13.22], [-8.41, 4.85, 13.22], [-8.41, 0.0, 14.94], [-6.3, 3.64, 14.94], [-8.41, 2.43, 16.65], [-6.3, 6.07, 16.65], [-6.3, 1.21, 18.37], [-8.41, 4.85, 18.37], [-6.3, 3.64, 20.09], [-8.41, 0.0, 20.09], [-8.41, 2.43, 21.8], [-6.3, 6.07, 21.8], [-8.41, 4.85, 23.52], [-6.3, 1.21, 23.52], [-6.31, 3.69, 25.14], [-8.38, 7.21, 25.23], [-6.31, 6.07, 26.98], [-8.42, 2.38, 26.96], [-8.37, 4.67, 28.8], [-6.31, 1.25, 28.47], [-6.31, 3.35, 30.1], [-2.1, 6.24, 6.62], [-4.2, 5.03, 7.93], [-2.11, 1.09, 8.14], [-4.21, 0.05, 9.77], [-2.1, 3.64, 9.78], [-2.1, 5.99, 11.54], [-4.2, 2.51, 11.44], [-2.1, 1.21, 13.22], [-4.2, 4.85, 13.22], [-4.2, 0.0, 14.94], [-2.1, 3.64, 14.94], [-4.2, 2.43, 16.65], [-2.1, 6.07, 16.65], [-2.1, 1.21, 18.37], [-4.2, 4.85, 18.37], [-2.1, 3.64, 20.09], [-4.2, 0.0, 20.09], [-4.2, 2.43, 21.8], [-2.1, 6.07, 21.8], [-4.2, 4.85, 23.52], [-2.1, 1.21, 23.52], [-2.09, 3.72, 25.16], [-4.21, 7.21, 25.24], [-2.09, 6.1, 26.97], [-4.2, 2.39, 26.96], [-4.25, 4.66, 28.83], [-2.11, 1.34, 28.59], [-2.06, 3.55, 30.05], [-10.5, 6.24, 6.62], [-12.61, 5.03, 7.93], [-10.51, 1.09, 8.14], [-0.0, 0.05, 9.77], [-10.5, 3.64, 9.78], [-10.51, 5.99, 11.54], [-12.61, 2.51, 11.44], [-10.51, 1.21, 13.22], [-12.61, 4.85, 13.22], [0.0, 0.0, 14.94], [-10.51, 3.64, 14.94], [0.0, 2.43, 16.65], [-10.51, 6.07, 16.65], [-10.51, 1.21, 18.37], [-12.61, 4.85, 18.37], [-10.51, 3.64, 20.09], [0.0, 0.0, 20.09], [0.0, 2.43, 21.8], [-10.51, 6.07, 21.8], [0.0, 4.85, 23.52], [-10.51, 1.21, 23.52], [-10.51, 3.73, 25.17], [-0.0, 7.19, 25.26], [-10.51, 6.09, 26.99], [-12.61, 2.39, 26.97], [-12.59, 4.77, 28.6], [-10.51, 1.35, 28.61], [-10.54, 3.55, 30.07], [-4.06, 1.17, 50.98], [-3.01, 6.63, 49.84], [-5.11, 6.63, 49.21], [-3.01, 6.63, 47.52], [-1.96, 4.81, 46.9], [-4.06, 1.17, 45.78], [-1.96, 1.17, 44.41], [-4.06, 1.17, 43.31], [-3.01, 6.63, 42.69], [-4.06, 1.17, 40.97], [-3.01, 6.63, 40.35], [-5.11, 6.63, 39.24], [-3.01, 6.63, 37.84], [-1.96, 4.81, 36.76], [-4.06, 1.17, 36.12], [-1.96, 1.18, 34.41], [-4.07, 1.17, 33.82], [-3.02, 6.62, 32.64], [-0.91, 6.63, 50.98], [-12.47, 4.81, 49.84], [-1.96, 4.81, 49.21], [-12.47, 4.81, 47.52], [-11.42, 2.99, 46.9], [-0.91, 6.63, 45.78], [-11.42, 6.63, 44.41], [-0.91, 6.63, 43.31], [-12.47, 4.81, 42.69], [-0.91, 6.63, 40.97], [-12.47, 4.81, 40.35], [-1.96, 4.81, 39.24], [-12.47, 4.81, 37.84], [-11.41, 2.99, 36.76], [-0.92, 6.63, 36.11], [-11.43, 6.63, 34.41], [-0.92, 6.63, 33.8], [-12.47, 4.79, 32.61], [-4.06, 4.81, 50.98], [-3.01, 2.99, 49.84], [-5.11, 2.99, 49.21], [-3.01, 2.99, 47.52], [-1.96, 1.17, 46.9], [-4.06, 4.81, 45.78], [-1.96, 4.81, 44.41], [-4.06, 4.81, 43.31], [-3.01, 2.99, 42.69], [-4.06, 4.81, 40.97], [-3.01, 2.99, 40.35], [-5.11, 2.99, 39.24], [-3.01, 2.99, 37.84], [-1.96, 1.17, 36.76], [-4.06, 4.82, 36.12], [-1.96, 4.8, 34.41], [-4.07, 4.83, 33.84], [-3.05, 2.99, 32.59], [-0.91, 2.99, 50.98], [-12.47, 1.17, 49.84], [-1.96, 1.17, 49.21], [-12.47, 1.17, 47.52], [-11.42, 6.63, 46.9], [-0.91, 2.99, 45.78], [-11.42, 2.99, 44.41], [-0.91, 2.99, 43.31], [-12.47, 1.17, 42.69], [-0.91, 2.99, 40.97], [-12.47, 1.17, 40.35], [-1.96, 1.17, 39.24], [-12.47, 1.17, 37.84], [-11.43, 6.63, 36.76], [-0.9, 2.99, 36.12], [-11.4, 2.99, 34.41], [-0.89, 2.99, 33.84], [-12.46, 1.2, 32.63], [-10.36, 1.17, 50.98], [-9.31, 6.63, 49.84], [-11.42, 6.63, 49.21], [-9.32, 6.63, 47.52], [-8.26, 4.81, 46.9], [-10.37, 1.17, 45.78], [-8.26, 1.17, 44.41], [-10.37, 1.17, 43.31], [-9.32, 6.63, 42.69], [-10.37, 1.17, 40.97], [-9.32, 6.63, 40.35], [-11.42, 6.63, 39.24], [-9.32, 6.63, 37.84], [-8.27, 4.82, 36.77], [-10.37, 1.17, 36.12], [-8.27, 1.17, 34.42], [-10.37, 1.16, 33.82], [-9.32, 6.63, 32.65], [-7.21, 6.63, 50.98], [-6.16, 4.81, 49.84], [-8.26, 4.81, 49.21], [-6.16, 4.81, 47.52], [-5.11, 2.99, 46.9], [-7.21, 6.63, 45.78], [-5.11, 6.63, 44.41], [-7.21, 6.63, 43.31], [-6.16, 4.81, 42.69], [-7.21, 6.63, 40.97], [-6.16, 4.81, 40.35], [-8.26, 4.81, 39.24], [-6.16, 4.81, 37.84], [-5.11, 2.99, 36.77], [-7.22, 6.63, 36.12], [-5.13, 6.64, 34.42], [-7.23, 6.64, 33.81], [-6.16, 4.83, 32.63], [-10.36, 4.81, 50.98], [-9.31, 2.99, 49.84], [-11.42, 2.99, 49.21], [-9.32, 2.99, 47.52], [-8.26, 1.17, 46.9], [-10.37, 4.81, 45.78], [-8.26, 4.81, 44.41], [-10.37, 4.81, 43.31], [-9.32, 2.99, 42.69], [-10.37, 4.81, 40.97], [-9.32, 2.99, 40.35], [-11.42, 2.99, 39.24], [-9.32, 2.99, 37.84], [-8.27, 1.17, 36.76], [-10.37, 4.82, 36.12], [-8.26, 4.81, 34.42], [-10.37, 4.83, 33.84], [-9.28, 2.98, 32.59], [-7.21, 2.99, 50.98], [-6.16, 1.17, 49.84], [-8.26, 1.17, 49.21], [-6.16, 1.17, 47.52], [-5.11, 6.63, 46.9], [-7.21, 2.99, 45.78], [-5.11, 2.99, 44.41], [-7.21, 2.99, 43.31], [-6.16, 1.17, 42.69], [-7.21, 2.99, 40.97], [-6.16, 1.17, 40.35], [-8.26, 1.17, 39.24], [-6.16, 1.17, 37.84], [-5.12, 6.64, 36.77], [-7.21, 2.99, 36.13], [-5.11, 3.0, 34.42], [-7.21, 2.99, 33.85], [-6.17, 1.2, 32.63]], "relaxed_positions_A": [[-6.3, 6.24, 6.62], [-8.41, 5.03, 7.93], [-6.31, 1.09, 8.14], [-8.41, 0.05, 9.77], [-6.3, 3.64, 9.78], [-6.31, 5.99, 11.54], [-8.41, 2.51, 11.44], [-6.3, 1.21, 13.22], [-8.41, 4.85, 13.22], [-8.41, 0.0, 14.94], [-6.3, 3.64, 14.94], [-8.41, 2.43, 16.65], [-6.3, 6.07, 16.65], [-6.3, 1.21, 18.37], [-8.41, 4.85, 18.37], [-6.3, 3.64, 20.09], [-8.41, 0.0, 20.09], [-8.41, 2.43, 21.8], [-6.3, 6.07, 21.8], [-8.41, 4.85, 23.52], [-6.3, 1.21, 23.52], [-6.31, 3.7, 25.19], [-8.39, 7.22, 25.26], [-6.31, 6.05, 26.92], [-8.41, 2.35, 26.97], [-8.38, 4.73, 28.77], [-6.3, 1.24, 28.53], [-6.33, 3.39, 30.03], [-2.1, 6.24, 6.62], [-4.2, 5.03, 7.93], [-2.11, 1.09, 8.14], [-4.21, 0.05, 9.77], [-2.1, 3.64, 9.78], [-2.1, 5.99, 11.54], [-4.2, 2.51, 11.44], [-2.1, 1.21, 13.22], [-4.2, 4.85, 13.22], [-4.2, 0.0, 14.94], [-2.1, 3.64, 14.94], [-4.2, 2.43, 16.65], [-2.1, 6.07, 16.65], [-2.1, 1.21, 18.37], [-4.2, 4.85, 18.37], [-2.1, 3.64, 20.09], [-4.2, 0.0, 20.09], [-4.2, 2.43, 21.8], [-2.1, 6.07, 21.8], [-4.2, 4.85, 23.52], [-2.1, 1.21, 23.52], [-2.1, 3.72, 25.2], [-4.21, 7.23, 25.26], [-2.1, 6.07, 26.91], [-4.2, 2.35, 26.97], [-4.24, 4.71, 28.83], [-2.1, 1.32, 28.62], [-2.04, 3.56, 29.99], [-10.5, 6.24, 6.62], [-12.61, 5.03, 7.93], [-10.51, 1.09, 8.14], [-0.0, 0.05, 9.77], [-10.5, 3.64, 9.78], [-10.51, 5.99, 11.54], [-12.61, 2.51, 11.44], [-10.51, 1.21, 13.22], [-12.61, 4.85, 13.22], [0.0, 0.0, 14.94], [-10.51, 3.64, 14.94], [0.0, 2.43, 16.65], [-10.51, 6.07, 16.65], [-10.51, 1.21, 18.37], [-12.61, 4.85, 18.37], [-10.51, 3.64, 20.09], [0.0, 0.0, 20.09], [0.0, 2.43, 21.8], [-10.51, 6.07, 21.8], [0.0, 4.85, 23.52], [-10.51, 1.21, 23.52], [-10.51, 3.72, 25.2], [-0.01, 7.21, 25.28], [-10.5, 6.07, 26.91], [-12.6, 2.35, 26.97], [-12.6, 4.81, 28.61], [-10.51, 1.34, 28.65], [-10.55, 3.58, 30.0], [-4.07, 1.17, 50.98], [-3.02, 6.63, 49.84], [-5.12, 6.63, 49.21], [-3.02, 6.63, 47.52], [-1.96, 4.81, 46.9], [-4.07, 1.17, 45.78], [-1.96, 1.17, 44.41], [-4.07, 1.17, 43.3], [-3.02, 6.63, 42.69], [-4.07, 1.17, 40.97], [-3.02, 6.63, 40.35], [-5.12, 6.63, 39.24], [-3.01, 6.63, 37.86], [-1.96, 4.81, 36.75], [-4.07, 1.17, 36.14], [-1.97, 1.17, 34.44], [-4.07, 1.16, 33.83], [-3.03, 6.62, 32.7], [-0.91, 6.63, 50.98], [-12.47, 4.81, 49.84], [-1.96, 4.81, 49.21], [-12.47, 4.81, 47.52], [-11.42, 2.99, 46.9], [-0.91, 6.63, 45.78], [-11.42, 6.63, 44.41], [-0.91, 6.63, 43.3], [-12.47, 4.81, 42.69], [-0.92, 6.63, 40.97], [-12.47, 4.81, 40.35], [-1.96, 4.81, 39.24], [-12.47, 4.81, 37.86], [-11.42, 2.99, 36.75], [-0.92, 6.63, 36.12], [-11.43, 6.63, 34.43], [-0.92, 6.63, 33.8], [-12.48, 4.8, 32.67], [-4.07, 4.81, 50.98], [-3.02, 2.99, 49.84], [-5.12, 2.99, 49.21], [-3.02, 2.99, 47.52], [-1.96, 1.17, 46.9], [-4.07, 4.81, 45.78], [-1.96, 4.81, 44.41], [-4.07, 4.81, 43.3], [-3.02, 2.99, 42.69], [-4.07, 4.81, 40.97], [-3.02, 2.99, 40.35], [-5.12, 2.99, 39.24], [-3.01, 2.99, 37.86], [-1.96, 1.17, 36.75], [-4.06, 4.82, 36.14], [-1.96, 4.81, 34.44], [-4.07, 4.82, 33.84], [-3.06, 2.98, 32.69], [-0.91, 2.99, 50.98], [-12.47, 1.17, 49.84], [-1.96, 1.17, 49.21], [-12.47, 1.17, 47.52], [-11.42, 6.63, 46.9], [-0.91, 2.99, 45.78], [-11.42, 2.99, 44.41], [-0.91, 2.99, 43.3], [-12.47, 1.17, 42.69], [-0.92, 2.99, 40.97], [-12.47, 1.17, 40.35], [-1.96, 1.17, 39.24], [-12.47, 1.17, 37.86], [-11.43, 6.63, 36.75], [-0.91, 2.99, 36.13], [-11.41, 2.99, 34.43], [-0.91, 2.99, 33.83], [-12.47, 1.19, 32.68], [-10.37, 1.17, 50.98], [-9.32, 6.63, 49.84], [-11.42, 6.63, 49.21], [-9.32, 6.63, 47.52], [-8.27, 4.81, 46.9], [-10.37, 1.17, 45.78], [-8.27, 1.17, 44.41], [-10.37, 1.17, 43.3], [-9.32, 6.63, 42.69], [-10.37, 1.17, 40.97], [-9.32, 6.63, 40.35], [-11.42, 6.63, 39.24], [-9.33, 6.63, 37.86], [-8.27, 4.81, 36.76], [-10.38, 1.17, 36.13], [-8.27, 1.17, 34.45], [-10.37, 1.16, 33.81], [-9.32, 6.63, 32.7], [-7.22, 6.63, 50.98], [-6.17, 4.81, 49.84], [-8.27, 4.81, 49.21], [-6.17, 4.81, 47.52], [-5.12, 2.99, 46.9], [-7.22, 6.63, 45.78], [-5.12, 6.63, 44.41], [-7.22, 6.63, 43.3], [-6.17, 4.81, 42.69], [-7.22, 6.63, 40.97], [-6.17, 4.81, 40.35], [-8.27, 4.81, 39.24], [-6.17, 4.81, 37.87], [-5.11, 2.99, 36.76], [-7.22, 6.63, 36.14], [-5.13, 6.64, 34.46], [-7.22, 6.64, 33.82], [-6.16, 4.84, 32.71], [-10.37, 4.81, 50.98], [-9.32, 2.99, 49.84], [-11.42, 2.99, 49.21], [-9.32, 2.99, 47.52], [-8.27, 1.17, 46.9], [-10.37, 4.81, 45.78], [-8.27, 4.81, 44.41], [-10.37, 4.81, 43.3], [-9.32, 2.99, 42.69], [-10.37, 4.81, 40.97], [-9.32, 2.99, 40.35], [-11.42, 2.99, 39.24], [-9.33, 2.99, 37.86], [-8.27, 1.17, 36.76], [-10.37, 4.81, 36.13], [-8.27, 4.81, 34.45], [-10.37, 4.82, 33.82], [-9.28, 2.97, 32.68], [-7.22, 2.99, 50.98], [-6.17, 1.17, 49.84], [-8.27, 1.17, 49.21], [-6.17, 1.17, 47.52], [-5.12, 6.63, 46.9], [-7.22, 2.99, 45.78], [-5.12, 2.99, 44.41], [-7.22, 2.99, 43.3], [-6.17, 1.17, 42.69], [-7.22, 2.99, 40.97], [-6.17, 1.17, 40.35], [-8.27, 1.17, 39.24], [-6.17, 1.17, 37.87], [-5.12, 6.63, 36.76], [-7.22, 2.99, 36.15], [-5.12, 2.99, 34.46], [-7.21, 2.99, 33.84], [-6.17, 1.18, 32.7]], "largest_force_eV_per_A": 0.006}, "notes_on_the_results": {"warnings": ["PbS's bare levels, and so the dipole, are those of its partly filled plane, and may be far from a real surface's. So may the line-up, where the crystals hardly bond.", "Spin–orbit coupling may close or invert PbS's gap, so its edges may be out by a few tenths of an eV.", "In the slab of YOF, the elements' potentials have shifted from the bulk's by amounts that differ by 0.39 eV, and their mean places its edges.", "The comparison with measurements had no search of the whole zone, and took every spin–orbit shift from r²SCAN, so it doesn't test how the edges of PbS are found here."]}, "run_times": ["structure search with the learned potential PET-MAD and D3 (228 atoms): 617 s on 16 vCPUs (AMD EPYC).", "r²SCAN+rVV10 potentials and edges of a bulk crystal in our DFT code, 2 runs (2 to 6 atoms): 5 to 11 s each on 16 vCPUs (AMD EPYC).", "HSE06 band edges of a bulk crystal in our DFT code, 2 runs (2 to 6 atoms): 8 to 9 s each on 16 vCPUs (AMD EPYC).", "r²SCAN+rVV10 relaxation of a slab in our DFT code, 3 runs (84 to 228 atoms): 99 to 911 s each on 16 vCPUs (AMD EPYC).", "r²SCAN+rVV10 single point of a slab in our DFT code, 3 runs (84 to 228 atoms): 76 to 391 s each on 16 vCPUs (AMD EPYC, Intel Xeon).", "HSE06 band edges of PbS, at listed points and over the zone, in our DFT code (2 atoms): 9 s on 16 vCPUs (AMD EPYC).", "HSE06 band edges of PbS over the zone, without and with spin–orbit coupling, each started from r²SCAN, in our DFT code (2 atoms): 54 s on 16 vCPUs (Intel Xeon).", "HSE06 band edges of YOF, at listed points and over the zone, in our DFT code (6 atoms): 13 s on 16 vCPUs (AMD EPYC)."]}